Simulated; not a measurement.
{"formula": "InGeF7", "space_group": "P2_1", "property": "phonon spectrum", "method": {"name": "harmonic phonons by finite displacements in r²SCAN", "program": "The DFT code for the forces and phonopy 4.13 for the interpolation, with our own scripts for the force constants and sums", "known_error": "In our tests of r²SCAN on insulators without moments, the highest optical frequency at Γ, without any longitudinal shift, was typically 1.3% from the measured one (91 crystals) and the entropy at 298 K 1.2% (62), with nine in ten within about 6 and 4%, but one soft polar mode was 30% too low."}, "notes": ["The force constants are from frozen waves at 8 distinct wavevectors, on a superlattice that is at least 10 Å across.", "The LO–TO splitting is from Born charges and ε∞ found by perturbation theory with r²SCAN.", "The optical frequencies at Γ are without the shift of the longitudinal modes.", "The sums over the modes are given whether or not the crystal survives to each temperature, and leave out anharmonicity and thermal expansion.", "An instability between the calculated wavevectors could be missed, as could a weak one to a uniform strain.", "The Debye temperature is that of a Debye spectrum with the same mean frequency, and can lie far from the usual one, which rests on the sound waves.", "The dispersion's lines are in the reciprocal axes of the conventional cell, and run from Γ up to the wave that doubles the primitive cell. A point with * is interpolated, which is least sure for the lowest branches, and can make a real mode imaginary. At ζ = 0 the longitudinal modes have their shift for that direction.", "Wavevectors q are in the reciprocal axes of the conventional cell.", "The remaining notes are on the crystal's structure and ground state.", "The gap of a halide in r²SCAN is typically 25 to 35% too narrow, by our tests."], "structure": {"cell": {"a": 5.518, "b": 5.256, "c": 7.898, "beta": 106.35}, "sites": [["In", "2a", 0.1353, 0, 0.2013], ["Ge", "2a", 0.3346, 0.0118, 0.7276], ["F", "2a", 0.0542, 0.209, 0.6897], ["F", "2a", 0.0547, 0.7069, 0.0152], ["F", "2a", 0.144, 0.727, 0.7075], ["F", "2a", 0.2837, 0.0098, 0.4925], ["F", "2a", 0.3962, 0.0305, 0.9561], ["F", "2a", 0.3806, 0.3248, 0.2533], ["F", "2a", 0.484, 0.8016, 0.273]], "relaxed_in": "r²SCAN", "starting_structure": "a guess, made by putting other elements into another crystal's structure, and relaxing or resizing it with learned potentials"}, "values": {"has_imaginary_modes": false, "highest_frequency_cm-1": 724, "optical_frequencies_at_gamma_cm-1": [59, 90, 90, 105, 113, 121, 125, 130, 155, 162, 171, 174, 176, 182, 187, 195, 205, 212, 226, 232, 237, 244, 254, 260, 265, 302, 312, 321, 324, 330, 335, 336, 345, 353, 359, 364, 376, 449, 453, 453, 467, 529, 567, 578, 579, 582, 617, 642, 671, 673, 684], "highest_longitudinal_frequency_at_gamma_cm-1": 724, "frequencies_at_zone_boundary_cm-1": {"q = (0, 0, 1/2)": [28, 54, 59, 74, 77, 85, 107, 111, 121, 135, 140, 151, 157, 161, 173, 176, 180, 183, 196, 208, 219, 222, 225, 246, 250, 255, 274, 278, 303, 316, 316, 323, 329, 338, 344, 348, 353, 361, 371, 381, 450, 452, 452, 467, 567, 569, 574, 578, 583, 592, 651, 680, 704, 710], "q = (1/2, 0, 1/2)": [55, 68, 91, 97, 101, 102, 109, 119, 128, 131, 134, 144, 159, 162, 163, 182, 185, 196, 205, 223, 225, 227, 234, 246, 250, 254, 260, 268, 293, 306, 320, 325, 325, 330, 342, 342, 354, 357, 372, 382, 432, 477, 486, 487, 520, 549, 550, 552, 611, 628, 668, 672, 700, 703], "q = (1/2, 0, 0)": [59, 68, 91, 93, 102, 104, 110, 113, 122, 129, 131, 156, 156, 167, 174, 181, 187, 189, 208, 210, 218, 226, 234, 241, 251, 253, 263, 272, 295, 308, 320, 322, 330, 331, 342, 348, 354, 355, 369, 381, 430, 469, 486, 492, 520, 544, 550, 550, 641, 654, 669, 674, 678, 681], "q = (1/2, 1/2, 1/2)": [60, 60, 92, 92, 111, 111, 118, 118, 137, 137, 143, 143, 163, 163, 172, 172, 190, 190, 209, 209, 220, 220, 238, 238, 247, 247, 261, 261, 291, 291, 319, 319, 332, 332, 351, 351, 367, 367, 383, 383, 454, 454, 507, 507, 565, 565, 579, 579, 588, 588, 658, 658, 681, 681], "q = (1/2, 1/2, 0)": [72, 72, 81, 81, 103, 103, 112, 112, 134, 134, 151, 151, 162, 162, 183, 183, 189, 189, 203, 203, 224, 224, 232, 232, 249, 249, 261, 261, 289, 289, 322, 322, 341, 341, 348, 348, 359, 359, 386, 386, 449, 449, 504, 504, 570, 570, 581, 581, 602, 602, 655, 655, 671, 671], "q = (0, 1/2, 1/2)": [84, 84, 95, 95, 109, 109, 123, 123, 141, 141, 148, 148, 158, 158, 175, 175, 191, 191, 202, 202, 222, 222, 242, 242, 255, 255, 267, 267, 304, 304, 319, 319, 329, 329, 339, 339, 351, 351, 378, 378, 469, 469, 496, 496, 534, 534, 549, 549, 608, 608, 667, 667, 704, 704], "q = (0, 1/2, 0)": [93, 93, 101, 101, 116, 116, 122, 122, 137, 137, 148, 148, 160, 160, 172, 172, 184, 184, 201, 201, 221, 221, 232, 232, 257, 257, 276, 276, 302, 302, 317, 317, 333, 333, 342, 342, 353, 353, 373, 373, 474, 474, 497, 497, 516, 516, 549, 549, 650, 650, 667, 667, 678, 678]}, "dispersion_cm-1": {"(ζ, 0, 0)": {"ζ = 0": [0, 0, 0, 59, 90, 91, 105, 113, 121, 125, 142, 155, 162, 171, 174, 179, 187, 187, 205, 212, 216, 226, 234, 244, 250, 257, 260, 279, 302, 313, 321, 324, 330, 336, 336, 351, 359, 359, 376, 380, 449, 453, 453, 467, 529, 567, 578, 579, 617, 641, 665, 673, 681, 684], "ζ = 1/4*": [35, 62, 64, 66, 95, 99, 104, 117, 123, 134, 134, 158, 161, 166, 170, 178, 184, 187, 207, 214, 218, 226, 237, 241, 248, 255, 266, 270, 300, 310, 320, 322, 328, 334, 343, 348, 352, 364, 369, 382, 436, 457, 467, 493, 520, 550, 560, 568, 640, 648, 660, 672, 680, 684], "ζ = 1/2": [59, 68, 91, 93, 102, 104, 110, 113, 122, 129, 131, 156, 156, 167, 174, 181, 187, 189, 208, 210, 218, 226, 234, 241, 251, 253, 263, 272, 295, 308, 320, 322, 330, 331, 342, 348, 354, 355, 369, 381, 430, 469, 486, 492, 520, 544, 550, 550, 641, 654, 669, 674, 678, 681]}, "(0, ζ, 0)": {"ζ = 0": [0, 0, 0, 59, 90, 90, 105, 113, 122, 126, 130, 155, 162, 174, 176, 182, 186, 195, 203, 205, 224, 230, 232, 237, 253, 254, 260, 265, 304, 312, 321, 327, 329, 335, 345, 353, 353, 364, 370, 376, 449, 453, 453, 467, 529, 567, 578, 582, 617, 642, 670, 671, 674, 689], "ζ = 1/4*": [50, 64, 67, 81, 95, 115, 115, 129, 129, 136, 138, 147, 158, 169, 170, 181, 185, 191, 195, 207, 219, 224, 233, 238, 253, 259, 269, 272, 304, 306, 317, 321, 331, 335, 343, 345, 351, 366, 367, 376, 455, 470, 472, 481, 508, 548, 566, 570, 638, 648, 662, 671, 673, 687], "ζ = 1/2": [93, 93, 101, 101, 116, 116, 122, 122, 137, 137, 148, 148, 160, 160, 172, 172, 184, 184, 201, 201, 221, 221, 232, 232, 257, 257, 276, 276, 302, 302, 317, 317, 333, 333, 342, 342, 353, 353, 373, 373, 474, 474, 497, 497, 516, 516, 549, 549, 650, 650, 667, 667, 678, 678]}, "(0, 0, ζ)": {"ζ = 0": [0, 0, 0, 59, 90, 95, 106, 121, 121, 125, 142, 155, 162, 171, 174, 176, 187, 194, 197, 205, 212, 226, 233, 239, 244, 257, 260, 275, 302, 318, 321, 324, 334, 336, 338, 350, 356, 359, 376, 380, 449, 453, 453, 467, 543, 567, 578, 579, 584, 619, 655, 673, 684, 724], "ζ = 1/4*": [18, 34, 48, 66, 83, 93, 103, 114, 117, 126, 144, 156, 164, 168, 172, 175, 182, 186, 197, 205, 217, 224, 231, 242, 249, 251, 272, 274, 303, 317, 320, 322, 331, 338, 340, 350, 354, 360, 373, 380, 449, 452, 453, 467, 551, 568, 578, 579, 582, 607, 652, 681, 688, 720], "ζ = 1/2": [28, 54, 59, 74, 77, 85, 107, 111, 121, 135, 140, 151, 157, 161, 173, 176, 180, 183, 196, 208, 219, 222, 225, 246, 250, 255, 274, 278, 303, 316, 316, 323, 329, 338, 344, 348, 353, 361, 371, 381, 450, 452, 452, 467, 567, 569, 574, 578, 583, 592, 651, 680, 704, 710]}}, "density_of_states": {"bin_width_cm-1": 40, "percent_of_modes": [0, 4, 10, 10, 10, 10, 8, 6, 12, 5, 0, 4, 3, 3, 4, 3, 5, 3, 0]}, "mean_frequency_cm-1": 311, "mean_frequency_by_element_cm-1": {"In": 176, "Ge": 317, "F": 330}, "debye_temperature_of_the_mean_frequency_K": 598, "widest_gap_cm-1": 44, "branch_groups": [{"branches": 28, "range_cm-1": [0, 279], "kinetic_energy_percent": {"F": 71, "In": 19}}, {"branches": 12, "range_cm-1": [289, 386], "kinetic_energy_percent": {"F": 79, "Ge": 18}}, {"branches": 14, "range_cm-1": [430, 724], "kinetic_energy_percent": {"F": 89}}], "zero_point_energy_meV_per_atom": 57.9, "vibrational_free_energy_meV_per_atom": {"50 K": 58, "100 K": 56, "200 K": 45, "298 K": 26, "600 K": -70, "1000 K": -253}, "vibrational_entropy_J_per_K_mol_atoms": {"50 K": 1.5, "100 K": 5.8, "200 K": 14.8, "298 K": 22.2, "600 K": 37.7, "1000 K": 50.0}, "isochoric_heat_capacity_J_per_K_mol_atoms": {"50 K": 3.5, "100 K": 9.3, "200 K": 16.7, "298 K": 20.2, "600 K": 23.5, "1000 K": 24.4}, "isochoric_specific_heat_at_298_K_J_per_g_K": 0.567, "mean_on_site_force_constant_N_per_m": {"In": 281, "Ge": 582, "F": 158}, "rms_displacement_along_one_axis_at_298_K_Å": {"In": 0.077, "Ge": 0.072, "F": 0.11}, "rms_displacement_along_one_axis_at_0_K_Å": {"In": 0.034, "Ge": 0.035, "F": 0.062}, "rms_displacement_by_axis_at_298_K_Å": {"In": {"a": 0.083, "b": 0.068, "c": 0.084}, "Ge": {"a": 0.074, "b": 0.069, "c": 0.073}, "F": {"a": 0.114, "b": 0.11, "c": 0.106}}}, "ground_state": {"method": "r²SCAN", "program": "dft", "energy_above_hull_meV_per_atom": 0, "magnetic_order": "none"}, "notes_on_the_results": {"notes": ["The zone's boundary is listed only where a wave doubles the cell. The softest mode there has 44% of its kinetic energy on In, 34% on F and 22% on Ge, and moves the atoms mostly along a."]}, "run_times": {"this_property": ["r²SCAN single point, 55 runs (18 atoms, 64 k-points): 19 to 25 s each on 4 vCPUs (AMD EPYC), summing to 21 min.", "r²SCAN single point, 189 runs (36 atoms, 32 k-points): 9 to 21 s each on 16 vCPUs (AMD EPYC), summing to 48 min.", "r²SCAN DFPT permittivity and Born charges with their ground state (18 atoms, 48 k-points, further k-points of its own for the field's response): 30 s on 16 vCPUs (AMD EPYC).", "phonopy, phonon spectrum and thermal properties from given force constants (18 atoms): 7 s on 4 vCPUs (AMD EPYC).", "phonopy, phonon density of states from given force constants (18 atoms): 4 s on 4 vCPUs (AMD EPYC).", "phonopy, phonon dispersion from given force constants (18 atoms): 3 s on 4 vCPUs (AMD EPYC).", "Together these used 14 vCPU-hours."]}}